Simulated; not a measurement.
{"formula": "BaAc2MnS5", "space_group": "I4/mcm", "property": "Bader charges", "method": {"name": "r²SCAN+rVV10, with Bader's analysis of the density", "program": "our DFT code", "known_error": "In our tests on over 100 crystals, our DFT code's and VASP's mean charges of an element differed by 0.01 e in the median, and by about 0.3 e at most, in perchlorates, where our DFT code's match a calculation with all the electrons."}, "notes": ["A Bader charge is not an oxidation state: in a salt it's usually smaller, and in an alloy it also counts how the atoms share the space.", "Our own script averages the atoms' charges, and gives any maximum of the density on a bond between two like atoms of a non-metal or metalloid to those atoms.", "The values leave out spin–orbit coupling.", "The remaining notes are on the crystal's structure and ground state.", "Without a U, the gap in r²SCAN+rVV10 of a compound with moments on an open d shell can be several times too narrow.", "r²SCAN+rVV10 can choose the wrong magnetic order, or give one to a crystal that really has none."], "structure": {"cell": {"a": 8.201, "c": 13.841}, "sites": [["Ba", "4a", 0, 0, 0.25], ["Mn", "4b", 0, 0.5, 0.25], ["Ac", "8h", 0.1616, 0.6616, 0], ["S", "4c", 0, 0, 0], ["S", "16l", 0.1515, 0.6515, 0.3612]], "relaxed_in": "r²SCAN+rVV10", "starting_structure": "a guess, made by putting other elements into another crystal's structure, and relaxing or resizing it with learned potentials"}, "values": {"mean_charges_e": {"Ba": 1.54, "Mn": 1.16, "Ac": 2.04, "S": -1.36}, "mean_basin_volumes_Å3": {"Ba": 27.5, "Mn": 12.9, "Ac": 23.3, "S": 29.2}}, "ground_state": {"method": "r²SCAN+rVV10", "program": "our DFT code", "energy_above_hull_meV_per_atom": 0, "magnetic_order": "antiferromagnetic"}, "run_times": {"this_property": ["Our DFT code, r²SCAN+rVV10 single point with Bader charges (18 atoms, 5×5×5 k-mesh, spin-polarised): 93 s on 16 vCPUs (Intel Xeon)."]}}